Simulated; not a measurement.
{"series": "Pairs of a vacancy of O with a defect on a site of Ga in β-Ga2O3, at the charge +2", "what_changes": "the partner", "about": "These values are gathered from the members' own records, and the series may have further members that aren't given here. A pair of members is compared in the methods that have both. The methods disagree on it if two put it in opposite orders, each by more than any stated margin, and it's otherwise too close to tell if one is within that margin. Signs are counted likewise. A percentage is null where the mean size is within the margin. Agreement between methods doesn't show that they're right.", "quantities": [{"quantity": "the relaxation volume with the Fermi level tied to the conduction band's edge, in Å³", "methods_and_checks": ["Plane-wave PAW DFT, from supercells' stresses, with each method on its own lattice. Against measurements, and as a share of their mean size, HSE06 missed the volumes of 12 dopants in Si, Ge, GaAs and diamond by 20% on average, the pressure shifts of 16 levels in Si, Ge, GaAs and InP by 19%, and the traceless dipoles of 6 defects in Si and diamond by 26%, with every clear sign right. Most of those levels' shifts are largely the band's own. No other host was checked, and so no oxide or nitride."], "members": [{"member": "Ca on a site of Ga", "HSE06": 20.3, "DD-r²SCAN": 19.5, "r²SCAN": 19.0}, {"member": "In on a site of Ga", "note": "In the search this pair lay above its separated parts at every Fermi level, so it isn't bound, and would last only while they can't move.", "HSE06": 27.1, "DD-r²SCAN": 26.2, "r²SCAN": 26.2}, {"member": "Li on a site of Ga", "HSE06": 20.2, "DD-r²SCAN": 19.1, "r²SCAN": 18.7}], "agreement": {"margin": 0.7, "all methods": {"on_each_member's_sign": {"agree": 3, "disagree": 0}, "on_each_pair's_order": {"agree": 2, "disagree": 0, "too_close_to_tell": 1}}, "DD-r²SCAN against HSE06": {"on_each_member's_sign": {"agree": 3, "disagree": 0}, "on_each_pair's_order": {"agree": 2, "disagree": 0, "too_close_to_tell": 1}, "mean_difference": -0.933, "mean_absolute_difference_as_percent_of_the_mean_size": 4.1, "mean_absolute_difference_in_changes_between_members_as_percent_of_their_mean_size": 4.3}, "r²SCAN against HSE06": {"on_each_member's_sign": {"agree": 3, "disagree": 0}, "on_each_pair's_order": {"agree": 2, "disagree": 0, "too_close_to_tell": 1}, "mean_difference": -1.23, "mean_absolute_difference_as_percent_of_the_mean_size": 5.5, "mean_absolute_difference_in_changes_between_members_as_percent_of_their_mean_size": 8.7}}}]}